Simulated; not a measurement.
{"material": "Pbam Ti₉Se₂(010) on Pa-3 SrN₂O₆(100)", "family": "metals on semiconductors and insulators", "design": {"substrate": "SrN2O6", "film": "Ti9Se2", "fit": 1}, "method": "One abrupt interface between two stoichiometric slabs in vacuum, at 0 K, with the film strained to the substrate. Indices are on the axes of each space group's standard setting. Each crystal was relaxed beforehand in r²SCAN+rVV10 in VASP. The learned potential PET-MAD ranked its faces and endings, and with D3 chose the arrangement, and but for magnetic metals and some other magnets set the film's thinning and inner displacements and each slab's far face, which DFT holds as they are. r²SCAN+rVV10 in our DFT code (PAW, 480 eV, dipole correction) relaxed up to 6 Å on each side of the interface, and the same atoms of each slab alone, for up to three pairs of endings. The values are those of the pair with the highest work of separation less the cost of its two cuts, which is the potential's less what the bare slabs gain in DFT. Band edges are those of the unstrained bulk crystals in HSE06, plus any spin–orbit shift from r²SCAN in VASP, lined up by the atoms' potentials in each slab's middle, and followed to the interface along any field there.", "check_against_measurements": {"summary": "The barriers were compared with published measurements on 249 pairs, whatever face was measured and with a pair's two barriers related by its measured gap, and were 0.45 eV off for electrons and 0.53 for holes (root mean square), with the largest misses on wide gaps. Their differences between two substrates under one metal beat predicting none, though for electrons only narrowly without the gaps of over 5 eV, but those between two metals on one substrate didn't: they were 0.44 eV off against 0.38, though 70% of those measured at 0.2 eV or more had the right sign. The works were compared with those of 62 pairs, mostly from liquid drops on ceramics or glass and then raised by 28% (the median by which the solid metals' calculated surface energies exceed their liquids' measured surface tensions), and were 0.76 J/m² too high on average, most of all on nitrides, SiC and diamond, and their differences were worse than predicting none (1.04 against 0.54 J/m²). The dipole is unchecked. Where two metals' barriers were calculated to differ by 0.65 eV or more, the measured difference was typically a third of that, so a ranking of metals is the calculation's, and may not hold in real contacts. The 25 electron barriers that were calculated at 0.6 eV or less, with 1.5 eV or more for holes, were 0.5 eV too low on average. About a fifth of the library was added after this comparison: most of its magnets, ordered alloys and semimetals, every crystal of over 24 atoms, and those with Pr, Nd or a noble gas. Eleven electron barriers with those metals, seven of them Cr's, were then 0.77 eV off, or 0.43 without Cr on BN, which was 2.2 eV too low. Three more were stopped unfinished.", "properties": {"electron barrier": {"bar": "missed, with an error in a change of substrate of 0.63 eV, against a bar of 0.40 and 1.31 for predicting no change", "least_change_taken_as_resolved": "0.65 eV"}, "hole barrier": {"bar": "missed, with an error in a change of substrate of 0.80 eV, against a bar of 0.40 and 1.71 for predicting no change", "least_change_taken_as_resolved": "0.8 eV"}}, "failed": {"a barrier's change between two metals on one substrate": "an error of 0.44 eV, against a bar of 0.40 and 0.38 for predicting no change", "work of separation": "an error in a change of 1.04 J/m², against a bar of 0.45 and 0.54 for predicting no change"}}, "known_limit": "Against measurements of liquid metals on crystals with a gap, this method's works of separation did worse than predicting no change. They are those of ideal, clean faces, and can be many times the measured ones, above all on diamond, SiC and nitrides.", "warnings": ["Only those faces of SrN₂O₆ that have small cells were tried, so it may have one of lower energy.", "Nothing tests how far the two crystals would react in time, or whether this interface could be grown. Other faces, endings or oxygen contents can give very different values."], "caution": "Some of these results are doubtful; see the notes after them.", "substrate": {"formula": "SrN2O6", "space_group": "Pa-3", "lattice_lengths_A": [7.684, 7.684, 7.684], "face": "(100)", "cells_in_the_ending": 1, "outer_planes_before_relaxing": "O₄, N₂ at 0.5 Å, Sr₂O₂ at 1.7 Å, O₂ at 1.9 Å", "on_the_relaxed_bare_face": "each element's outermost atom lies at a depth of 0.0 Å for O, 0.6 Å for N and 1.9 Å for Sr", "hse06_gap_eV": 5.78, "r2scan_rvv10_gap_without_spin_orbit_coupling_eV": 4.31, "spin_orbit_coupling_included": true, "bare_ionisation_energy_eV": 9.66, "bare_electron_affinity_eV": 3.88}, "film": {"formula": "Ti9Se2", "space_group": "Pbam", "lattice_lengths_A": [6.796, 15.381, 3.469], "face": "(010)", "cells_in_the_ending": 1, "outer_planes_before_relaxing": "TiSe, Ti at 1.1 Å, Ti at 2.0 Å, Ti at 2.4 Å", "on_the_relaxed_bare_face": "each element's outermost atom lies at a depth of 0.0 Å for Se and 0.2 Å for Ti", "note": "The lattice lengths are the unstrained crystal's, and the bare levels the strained film's.", "bare_work_function_eV": 4.04}, "fit": "5 cells of Ti₉Se₂(010) on 2 of SrN₂O₆(100), with [101] along [010], in 118.1 Å² and 290 atoms; the film is strained by +1.1% and −0.9% in the plane and +0.1% along its normal", "values": {"electron_barrier_eV": 0.77, "hole_barrier_eV": 5.01, "work_of_separation_J_per_m2": 3.81, "shortest_distance_across_A": 1.74, "interface_dipole_eV": -0.62}, "standard_errors": {}, "definitions": {"electron_barrier_eV": "The substrate's conduction edge less the Fermi level.", "hole_barrier_eV": "The Fermi level less the substrate's valence edge.", "work_of_separation_J_per_m2": "The energy to part the interface into two relaxed slabs, with the film still strained.", "shortest_distance_across_A": "The shortest distance between an atom of the substrate and one of the film.", "interface_dipole_eV": "How far joining raises the film's levels against the substrate's, from where a common vacuum level puts them."}, "search": ["the learned potential PET-MAD, with D3's dispersion, relaxed 32 placings, and has a work of separation of 3.92 J/m² for this one", "SrN₂O₆ ends, before relaxing and in one cell of its face, in O₄, N₂ at 0.5 Å, Sr₂O₂ at 1.7 Å, O₂ at 1.9 Å", "Ti₉Se₂ ends, before relaxing and in one cell of its face, in TiSe, Ti at 1.1 Å, Ti at 2.0 Å, Ti at 2.4 Å"], "other_endings": [], "bonding": "shortest distance across 1.74 Å (Ti–N, the film's atom first); contacts within 1.17 times their covalent radii and 0.7 Å of both atoms' shortest: Ti–N 2.5 per nm² at 1.74–2.05 Å, Ti–O 17.8 per nm² at 1.87–2.14 Å", "structure": {"cell_A": [[7.684, 0.0, 0.0], [0.0, 15.368, 0.0], [0.0, 0.0, 48.0]], "symbols": "O O O O N N O O Sr Sr O O N N O O O O O O O O N N O O Sr Sr O O N N O O O O O O O O N N O O Sr Sr O O N N O O O O O O O O N N O O Sr Sr O O N N O O O O O O O O N N O O Sr Sr O O N N O O O O O O O O N N O O Sr Sr O O N N O O O O O O O O N N O O Sr Sr O O N N O O O O O O O O N N O O Sr Sr O O N N O O O O O O O O N N O O Sr Sr O O N N O O O O O O O O N N O O Sr Sr O O N N O O O O Ti Se Ti Ti Ti Ti Ti Ti Ti Se Ti Ti Se Ti Ti Ti Ti Ti Ti Ti Se Ti Ti Se Ti Ti Ti Ti Ti Ti Ti Se Ti Ti Se Ti Ti Ti Ti Ti Ti Ti Se Ti Ti Se Ti Ti Ti Ti Ti Ti Ti Se Ti Ti Se Ti Ti Ti Ti Ti Ti Ti Se Ti Ti Se Ti Ti Ti Ti Ti Ti Ti Se Ti Ti Se Ti Ti Ti Ti Ti Ti Ti Se Ti Ti Se Ti Ti Ti Ti Ti Ti Ti Se Ti Ti Se Ti Ti Ti Ti Ti Ti Ti Se Ti", "substrate_atoms": 180, "positions_from_the_learned_potential_A": [[5.63, 3.28, 6.77], [5.9, 7.11, 6.76], [7.39, 2.01, 7.0], [4.14, 5.86, 7.01], [5.25, 6.26, 7.38], [6.28, 2.42, 7.38], [5.74, 5.78, 8.46], [5.78, 1.94, 8.46], [7.62, 0.01, 8.7], [3.91, 3.85, 8.7], [2.25, 1.55, 8.68], [1.59, 5.4, 8.68], [2.69, 1.15, 9.78], [1.15, 4.99, 9.78], [0.22, 5.59, 10.35], [3.62, 1.75, 10.35], [1.66, 3.98, 10.33], [2.17, 0.14, 10.33], [5.99, 0.17, 10.81], [5.53, 4.0, 10.82], [4.03, 5.57, 10.86], [7.5, 1.72, 10.86], [5.05, 5.03, 11.35], [6.48, 1.19, 11.35], [5.59, 5.52, 12.37], [5.94, 1.68, 12.37], [0.0, 3.84, 12.53], [3.84, 0.0, 12.53], [2.1, 2.17, 12.7], [1.74, 6.01, 12.7], [2.65, 2.65, 13.73], [1.2, 6.49, 13.73], [3.67, 2.1, 14.21], [0.17, 5.94, 14.21], [1.68, 7.52, 14.28], [2.17, 3.67, 14.28], [6.01, 3.67, 14.63], [5.52, 7.52, 14.63], [7.52, 2.1, 14.7], [4.01, 5.94, 14.7], [5.04, 6.49, 15.18], [6.49, 2.65, 15.18], [5.59, 6.01, 16.21], [5.94, 2.17, 16.21], [0.0, 0.0, 16.38], [3.84, 3.84, 16.38], [2.1, 1.68, 16.54], [1.74, 5.52, 16.54], [2.65, 1.2, 17.57], [1.2, 5.04, 17.57], [0.17, 5.59, 18.05], [3.67, 1.74, 18.05], [1.68, 4.01, 18.12], [2.17, 0.17, 18.12], [6.01, 0.17, 18.47], [5.52, 4.01, 18.47], [4.01, 5.59, 18.54], [7.52, 1.74, 18.54], [5.04, 5.04, 19.02], [6.49, 1.2, 19.02], [5.59, 5.52, 20.05], [5.94, 1.68, 20.05], [0.0, 3.84, 20.22], [3.84, 0.0, 20.22], [2.25, 2.45, 20.7], [1.9, 5.85, 20.62], [2.75, 2.66, 21.81], [1.33, 6.37, 21.6], [3.65, 1.9, 22.24], [0.21, 5.95, 21.98], [1.87, 7.32, 22.22], [2.38, 3.61, 22.52], [6.09, 3.53, 22.59], [5.08, 7.22, 22.96], [7.61, 2.0, 22.44], [3.86, 5.83, 24.11], [4.67, 6.74, 24.04], [6.63, 2.5, 23.02], [5.14, 7.26, 25.13], [6.18, 1.94, 24.07], [0.02, 15.05, 23.83], [4.15, 3.39, 24.4], [0.91, 1.51, 25.31], [7.04, 5.32, 24.82], [2.15, 1.76, 25.24], [6.31, 4.91, 25.82], [7.16, 7.28, 27.05], [2.66, 2.29, 26.29], [0.98, 4.48, 27.13], [0.34, 2.08, 27.86], [5.63, 10.96, 6.77], [5.9, 14.8, 6.76], [7.39, 9.7, 7.0], [4.14, 13.54, 7.01], [5.25, 13.94, 7.38], [6.28, 10.1, 7.38], [5.74, 13.46, 8.46], [5.78, 9.62, 8.46], [7.62, 7.69, 8.7], [3.91, 11.53, 8.7], [2.25, 9.24, 8.68], [1.59, 13.08, 8.68], [2.69, 8.83, 9.78], [1.15, 12.67, 9.78], [0.22, 13.27, 10.35], [3.62, 9.43, 10.35], [1.66, 11.67, 10.33], [2.17, 7.83, 10.33], [5.99, 7.85, 10.81], [5.53, 11.69, 10.82], [4.03, 13.25, 10.86], [7.5, 9.41, 10.86], [5.05, 12.71, 11.35], [6.48, 8.87, 11.35], [5.59, 13.2, 12.37], [5.94, 9.36, 12.37], [0.0, 11.53, 12.53], [3.84, 7.68, 12.53], [2.1, 9.85, 12.7], [1.74, 13.69, 12.7], [2.65, 10.33, 13.73], [1.2, 14.17, 13.73], [3.67, 9.78, 14.21], [0.17, 13.62, 14.21], [1.68, 15.2, 14.28], [2.17, 11.36, 14.28], [6.01, 11.36, 14.63], [5.52, 15.2, 14.63], [7.52, 9.78, 14.7], [4.01, 13.62, 14.7], [5.04, 14.17, 15.18], [6.49, 10.33, 15.18], [5.59, 13.69, 16.21], [5.94, 9.85, 16.21], [0.0, 7.68, 16.38], [3.84, 11.53, 16.38], [2.1, 9.36, 16.54], [1.74, 13.2, 16.54], [2.65, 8.88, 17.57], [1.2, 12.72, 17.57], [0.17, 13.27, 18.05], [3.67, 9.43, 18.05], [1.68, 11.69, 18.12], [2.17, 7.85, 18.12], [6.01, 7.85, 18.47], [5.52, 11.69, 18.47], [4.01, 13.27, 18.54], [7.52, 9.43, 18.54], [5.04, 12.72, 19.02], [6.49, 8.88, 19.02], [5.59, 13.2, 20.05], [5.94, 9.36, 20.05], [0.0, 11.53, 20.22], [3.84, 7.68, 20.22], [2.06, 9.67, 20.51], [1.83, 13.66, 20.34], [2.65, 10.26, 21.43], [1.24, 14.15, 21.3], [3.66, 9.74, 21.98], [0.19, 13.62, 21.73], [1.67, 15.2, 21.85], [2.22, 11.37, 21.85], [6.07, 11.41, 22.45], [5.56, 15.16, 22.33], [7.42, 9.73, 22.44], [3.92, 13.76, 22.46], [4.95, 14.26, 22.95], [6.53, 10.4, 23.01], [5.39, 13.85, 24.07], [6.06, 10.04, 24.12], [7.56, 7.61, 24.04], [3.79, 11.68, 23.92], [1.93, 9.88, 24.26], [1.3, 12.86, 24.17], [2.55, 9.09, 24.99], [1.69, 12.61, 25.34], [2.13, 14.85, 26.74], [3.58, 9.57, 25.63], [4.03, 13.22, 27.0], [2.21, 7.93, 25.13], [3.97, 1.91, 41.08], [1.41, 2.55, 41.24], [6.69, 1.35, 40.38], [0.07, 3.8, 39.42], [4.41, 0.2, 39.04], [5.38, 2.61, 38.35], [0.13, 1.91, 37.37], [2.9, 1.37, 37.03], [5.5, 0.74, 36.13], [3.14, 14.94, 35.23], [6.7, 3.29, 35.05], [3.62, 1.75, 33.8], [6.21, 1.11, 33.62], [0.89, 2.29, 32.72], [5.97, 2.94, 31.81], [4.71, 0.46, 31.52], [2.24, 0.95, 30.39], [7.33, 1.88, 29.71], [4.59, 2.17, 29.33], [3.51, 14.88, 28.06], [5.6, 0.8, 27.38], [6.94, 3.65, 27.2], [5.5, 14.2, 41.08], [2.95, 14.84, 41.24], [0.54, 13.64, 40.38], [1.6, 0.72, 39.42], [5.95, 12.5, 39.04], [6.91, 14.91, 38.35], [1.67, 14.21, 37.37], [4.44, 13.67, 37.03], [7.03, 13.04, 36.13], [4.67, 11.86, 35.23], [0.55, 0.22, 35.05], [5.16, 14.04, 33.8], [0.06, 13.4, 33.62], [2.43, 14.58, 32.72], [7.5, 15.21, 31.8], [6.27, 12.63, 31.49], [3.81, 13.45, 30.61], [1.19, 13.87, 29.79], [6.12, 14.62, 29.46], [4.9, 12.26, 28.31], [7.27, 13.22, 27.62], [0.67, 0.21, 27.59], [7.04, 11.13, 41.08], [4.49, 11.77, 41.24], [2.08, 10.57, 40.38], [3.14, 13.02, 39.42], [7.48, 9.43, 39.04], [0.77, 11.83, 38.35], [3.2, 11.14, 37.37], [5.97, 10.59, 37.03], [0.89, 9.96, 36.13], [6.21, 8.79, 35.23], [2.09, 12.51, 35.05], [6.7, 10.97, 33.8], [1.6, 10.33, 33.62], [3.96, 11.51, 32.72], [1.34, 12.12, 31.81], [0.08, 9.64, 31.49], [5.27, 10.26, 30.36], [2.72, 11.08, 29.71], [7.6, 11.41, 29.38], [6.79, 8.72, 28.28], [1.27, 10.17, 27.63], [2.13, 12.69, 27.02], [0.89, 8.05, 41.08], [6.02, 8.7, 41.24], [3.61, 7.49, 40.38], [4.68, 9.94, 39.42], [1.34, 6.35, 39.04], [2.3, 8.76, 38.35], [4.74, 8.06, 37.37], [7.51, 7.52, 37.03], [2.42, 6.89, 36.13], [0.06, 5.72, 35.23], [3.63, 9.44, 35.05], [0.55, 7.9, 33.8], [3.14, 7.25, 33.62], [5.5, 8.43, 32.72], [2.91, 9.08, 31.8], [1.73, 6.53, 31.54], [7.04, 7.19, 30.65], [4.55, 7.74, 29.8], [1.67, 8.42, 29.49], [0.47, 5.99, 28.22], [3.0, 7.12, 27.74], [3.96, 9.53, 27.71], [2.43, 4.98, 41.08], [7.56, 5.62, 41.24], [5.15, 4.42, 40.38], [6.21, 6.87, 39.42], [2.87, 3.28, 39.04], [3.84, 5.69, 38.35], [6.28, 4.99, 37.37], [1.36, 4.45, 37.03], [3.96, 3.82, 36.13], [1.6, 2.64, 35.23], [5.16, 6.36, 35.05], [2.09, 4.82, 33.8], [4.67, 4.18, 33.62], [7.04, 5.36, 32.72], [4.47, 5.96, 31.83], [3.22, 3.35, 31.48], [0.76, 4.17, 30.7], [5.96, 4.8, 29.7], [3.14, 5.34, 29.52], [1.96, 3.11, 28.17], [4.36, 4.08, 27.72], [5.47, 6.32, 27.03]], "relaxed_positions_A": [[5.63, 3.28, 6.77], [5.9, 7.11, 6.76], [7.39, 2.01, 7.0], [4.14, 5.86, 7.01], [5.25, 6.26, 7.38], [6.28, 2.42, 7.38], [5.74, 5.78, 8.46], [5.78, 1.94, 8.46], [7.62, 0.01, 8.7], [3.91, 3.85, 8.7], [2.25, 1.55, 8.68], [1.59, 5.4, 8.68], [2.69, 1.15, 9.78], [1.15, 4.99, 9.78], [0.22, 5.59, 10.35], [3.62, 1.75, 10.35], [1.66, 3.98, 10.33], [2.17, 0.14, 10.33], [5.99, 0.17, 10.81], [5.53, 4.0, 10.82], [4.03, 5.57, 10.86], [7.5, 1.72, 10.86], [5.05, 5.03, 11.35], [6.48, 1.19, 11.35], [5.59, 5.52, 12.37], [5.94, 1.68, 12.37], [0.0, 3.84, 12.53], [3.84, 0.0, 12.53], [2.1, 2.17, 12.7], [1.74, 6.01, 12.7], [2.65, 2.65, 13.73], [1.2, 6.49, 13.73], [3.67, 2.1, 14.21], [0.17, 5.94, 14.21], [1.68, 7.52, 14.28], [2.17, 3.67, 14.28], [6.01, 3.67, 14.63], [5.52, 7.52, 14.63], [7.52, 2.1, 14.7], [4.01, 5.94, 14.7], [5.04, 6.49, 15.18], [6.49, 2.65, 15.18], [5.59, 6.01, 16.21], [5.94, 2.17, 16.21], [0.0, 0.0, 16.38], [3.84, 3.84, 16.38], [2.1, 1.68, 16.54], [1.74, 5.52, 16.54], [2.65, 1.2, 17.57], [1.2, 5.04, 17.57], [0.17, 5.59, 18.05], [3.67, 1.74, 18.05], [1.68, 4.01, 18.12], [2.17, 0.17, 18.12], [6.01, 0.17, 18.47], [5.52, 4.01, 18.47], [4.01, 5.59, 18.54], [7.52, 1.74, 18.54], [5.04, 5.04, 19.02], [6.49, 1.2, 19.02], [5.59, 5.52, 20.05], [5.94, 1.68, 20.05], [0.0, 3.84, 20.22], [3.84, 0.0, 20.22], [2.26, 2.4, 20.51], [1.81, 5.95, 20.49], [2.76, 2.69, 21.62], [1.25, 6.45, 21.5], [3.63, 1.93, 22.11], [0.19, 5.95, 21.93], [1.76, 7.43, 22.06], [2.39, 3.71, 22.24], [6.04, 3.47, 22.34], [4.97, 7.34, 22.75], [7.71, 2.08, 22.39], [3.64, 5.96, 23.81], [4.5, 6.86, 23.81], [6.68, 2.57, 22.92], [4.91, 7.36, 24.92], [6.28, 2.11, 24.02], [0.14, 15.08, 23.78], [4.13, 3.54, 24.29], [1.35, 0.91, 25.56], [6.58, 5.26, 24.49], [2.23, 1.85, 25.16], [5.93, 5.02, 25.65], [6.94, 7.43, 26.83], [2.5, 2.71, 26.12], [0.67, 4.73, 26.88], [0.19, 2.33, 27.52], [5.63, 10.96, 6.77], [5.9, 14.8, 6.76], [7.39, 9.7, 7.0], [4.14, 13.54, 7.01], [5.25, 13.94, 7.38], [6.28, 10.1, 7.38], [5.74, 13.46, 8.46], [5.78, 9.62, 8.46], [7.62, 7.69, 8.7], [3.91, 11.53, 8.7], [2.25, 9.24, 8.68], [1.59, 13.08, 8.68], [2.69, 8.83, 9.78], [1.15, 12.67, 9.78], [0.22, 13.27, 10.35], [3.62, 9.43, 10.35], [1.66, 11.67, 10.33], [2.17, 7.83, 10.33], [5.99, 7.85, 10.81], [5.53, 11.69, 10.82], [4.03, 13.25, 10.86], [7.5, 9.41, 10.86], [5.05, 12.71, 11.35], [6.48, 8.87, 11.35], [5.59, 13.2, 12.37], [5.94, 9.36, 12.37], [0.0, 11.53, 12.53], [3.84, 7.68, 12.53], [2.1, 9.85, 12.7], [1.74, 13.69, 12.7], [2.65, 10.33, 13.73], [1.2, 14.17, 13.73], [3.67, 9.78, 14.21], [0.17, 13.62, 14.21], [1.68, 15.2, 14.28], [2.17, 11.36, 14.28], [6.01, 11.36, 14.63], [5.52, 15.2, 14.63], [7.52, 9.78, 14.7], [4.01, 13.62, 14.7], [5.04, 14.17, 15.18], [6.49, 10.33, 15.18], [5.59, 13.69, 16.21], [5.94, 9.85, 16.21], [0.0, 7.68, 16.38], [3.84, 11.53, 16.38], [2.1, 9.36, 16.54], [1.74, 13.2, 16.54], [2.65, 8.88, 17.57], [1.2, 12.72, 17.57], [0.17, 13.27, 18.05], [3.67, 9.43, 18.05], [1.68, 11.69, 18.12], [2.17, 7.85, 18.12], [6.01, 7.85, 18.47], [5.52, 11.69, 18.47], [4.01, 13.27, 18.54], [7.52, 9.43, 18.54], [5.04, 12.72, 19.02], [6.49, 8.88, 19.02], [5.59, 13.2, 20.05], [5.94, 9.36, 20.05], [0.0, 11.53, 20.22], [3.84, 7.68, 20.22], [2.07, 9.72, 20.39], [1.83, 13.67, 20.22], [2.69, 10.33, 21.3], [1.2, 14.21, 21.14], [3.7, 9.82, 21.83], [0.14, 13.7, 21.58], [1.63, 15.27, 21.66], [2.28, 11.44, 21.69], [6.08, 11.5, 22.4], [5.62, 15.29, 22.28], [7.35, 9.73, 22.37], [3.99, 13.88, 22.39], [5.03, 14.37, 22.88], [6.48, 10.43, 22.94], [5.48, 13.93, 23.97], [5.99, 10.06, 24.03], [7.37, 7.55, 24.07], [3.71, 11.84, 23.91], [1.89, 10.03, 24.01], [1.52, 13.06, 23.91], [2.44, 9.24, 24.79], [1.71, 12.86, 25.2], [1.75, 14.57, 27.68], [3.46, 9.68, 25.46], [3.89, 13.45, 26.89], [2.04, 8.07, 24.95], [3.8, 2.09, 40.95], [1.25, 2.74, 41.11], [6.53, 1.53, 40.26], [-0.1, 3.98, 39.3], [4.25, 0.39, 38.91], [5.21, 2.8, 38.22], [-0.03, 2.1, 37.24], [2.74, 1.56, 36.9], [5.33, 0.93, 36.01], [2.97, 15.12, 35.11], [6.54, 3.48, 34.92], [3.46, 1.93, 33.68], [6.05, 1.29, 33.49], [0.73, 2.47, 32.59], [5.82, 3.1, 31.61], [4.55, 0.6, 31.36], [2.02, 1.26, 30.49], [7.22, 1.93, 29.41], [4.43, 2.38, 29.23], [3.54, 15.0, 28.06], [5.45, 1.06, 27.22], [6.66, 3.88, 27.04], [5.34, 14.39, 40.95], [2.79, 15.03, 41.11], [0.38, 13.83, 40.26], [1.44, 0.91, 39.3], [5.78, 12.68, 38.91], [6.75, 15.09, 38.22], [1.5, 14.39, 37.24], [4.27, 13.85, 36.9], [6.87, 13.22, 36.01], [4.51, 12.05, 35.11], [0.39, 0.4, 34.92], [5.0, 14.23, 33.68], [-0.1, 13.59, 33.49], [2.26, 14.77, 32.59], [7.37, 15.41, 31.64], [6.13, 12.79, 31.33], [3.7, 13.58, 30.5], [1.06, 14.2, 29.52], [6.01, 14.77, 29.27], [4.74, 12.39, 28.16], [7.0, 13.35, 27.34], [0.39, 0.46, 27.21], [6.88, 11.31, 40.95], [4.32, 11.96, 41.11], [1.92, 10.75, 40.26], [2.98, 13.2, 39.3], [7.32, 9.61, 38.91], [0.6, 12.02, 38.22], [3.04, 11.32, 37.24], [5.81, 10.78, 36.9], [0.72, 10.15, 36.01], [6.05, 8.98, 35.11], [1.93, 12.7, 34.92], [6.53, 11.15, 33.68], [1.44, 10.51, 33.49], [3.8, 11.69, 32.59], [1.2, 12.33, 31.61], [-0.1, 9.83, 31.35], [5.18, 10.46, 30.25], [2.66, 11.19, 29.62], [7.5, 11.61, 29.21], [6.57, 8.88, 28.08], [1.13, 10.32, 27.44], [2.01, 12.73, 26.91], [0.73, 8.24, 40.95], [5.86, 8.88, 41.11], [3.45, 7.68, 40.26], [4.51, 10.13, 39.3], [1.17, 6.54, 38.91], [2.14, 8.95, 38.22], [4.58, 8.25, 37.24], [7.35, 7.7, 36.9], [2.26, 7.07, 36.01], [-0.1, 5.9, 35.11], [3.46, 9.62, 34.92], [0.39, 8.08, 33.68], [2.97, 7.44, 33.49], [5.34, 8.62, 32.59], [2.75, 9.25, 31.66], [1.48, 6.69, 31.44], [6.89, 7.44, 30.43], [4.37, 8.01, 29.69], [1.46, 8.6, 29.35], [0.3, 6.19, 28.07], [2.8, 7.29, 27.59], [3.79, 9.68, 27.53], [2.27, 5.17, 40.95], [7.4, 5.81, 41.11], [4.99, 4.61, 40.26], [6.05, 7.06, 39.3], [2.71, 3.46, 38.91], [3.68, 5.87, 38.22], [6.12, 5.17, 37.24], [1.2, 4.63, 36.9], [3.8, 4.0, 36.01], [1.44, 2.83, 35.11], [5.0, 6.55, 34.92], [1.92, 5.01, 33.68], [4.51, 4.37, 33.49], [6.87, 5.55, 32.59], [4.3, 6.18, 31.68], [3.05, 3.6, 31.38], [0.58, 4.29, 30.49], [5.82, 5.04, 29.64], [2.93, 5.58, 29.45], [1.75, 3.38, 27.9], [4.19, 4.33, 27.71], [5.23, 6.52, 26.86]], "largest_force_eV_per_A": 0.235}, "notes_on_the_results": {"warnings": ["The joined cell has rearranged, moving an atom of O in SrN₂O₆ by 3.4 Å, and another search could end elsewhere.", "The crystals have begun to react or mix, and the values include that. These atoms have lost at least half of their shortest bonds to their own crystal, and are bonded to the other: 2 N of SrN₂O₆ (from O to Ti) and 5 O of SrN₂O₆ (from N to Ti)."]}, "run_times": ["structure search with the learned potential PET-MAD and D3 (290 atoms): 2,100 s on 16 vCPUs (AMD EPYC).", "r²SCAN+rVV10 potentials and edges of a bulk crystal in our DFT code (36 atoms): 6 s on 16 vCPUs (AMD EPYC).", "HSE06 band edges of a bulk crystal in our DFT code (36 atoms): 16 s on 60 vCPUs (AMD EPYC).", "r²SCAN+rVV10 relaxation of a slab in our DFT code, 5 runs (110 to 290 atoms): 499 to 3,889 s each on 16 vCPUs (AMD EPYC).", "r²SCAN+rVV10 single point of a slab in our DFT code (290 atoms): 455 s on 60 vCPUs (Intel Xeon).", "r²SCAN+rVV10 single point of a slab in our DFT code, 2 runs (110 to 180 atoms): 115 to 128 s each on 16 vCPUs (AMD EPYC)."]}